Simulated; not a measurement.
{"series": "N at the grain boundaries of Au (fcc)", "what_changes": "the boundary", "about": "These values are gathered from the members' own records, and the series may have further members that aren't given here. A pair of members is compared in the methods that have both. The methods disagree on it if two put it in opposite orders, each by more than any stated margin, and it's otherwise too close to tell if one is within that margin. Signs are counted likewise. A percentage is null where the mean size is within the margin. Agreement between methods doesn't show that they're right.", "quantities": [{"quantity": "segregation energy, in eV: the guest's lowest form at the boundary less its lowest in the bulk, so negative where it's bound", "methods_and_checks": ["r²SCAN relaxations, from a learned potential's search, with the other methods as single points on those structures, scaled to their own lattices. They're at 0 K, with one guest in a small periodic cell. In our tests on 14 cases in metals, twice the area moved the lowest segregation energy by 0.04 eV on average (6% of the mean size, and at most 0.20 eV), and the change in the work of separation by 0.05 eV on average (5% of the mean size, and at most 0.39 eV). Harder searches on other potentials found a form over 0.05 eV lower, in the bulk or at the boundary, in none of 40 random cases, and on the faces in 1 of 40. This sort missed its lab check, of segregation energies in metals. Differences between guests' enthalpies in one metal were off by 0.43 eV, or 139% of their measured size. The median of three of our higher-energy boundaries stood for a polycrystal. Ours is the lowest site's energy at 0 K, while a measurement is made hot, and averages over many sites."], "members": [{"member": "Σ11 (113)[1-10] symmetric tilt boundary", "r²SCAN": -0.36, "PBEsol": -0.5, "RPBE": -0.26}, {"member": "Σ5 (210)[001] symmetric tilt boundary", "r²SCAN": -0.59, "PBEsol": -0.73, "RPBE": -0.53}, {"member": "Σ5 (310)[001] symmetric tilt boundary", "r²SCAN": -0.71, "PBEsol": -0.86, "RPBE": -0.64}], "agreement": {"margin": 0.05, "all methods": {"on_each_member's_sign": {"agree": 3, "disagree": 0}, "on_each_pair's_order": {"agree": 3, "disagree": 0}}, "PBEsol against r²SCAN": {"on_each_member's_sign": {"agree": 3, "disagree": 0}, "on_each_pair's_order": {"agree": 3, "disagree": 0}, "mean_difference": -0.143, "mean_absolute_difference_as_percent_of_the_mean_size": 25.9, "mean_absolute_difference_in_changes_between_members_as_percent_of_their_mean_size": 2.9}, "RPBE against r²SCAN": {"on_each_member's_sign": {"agree": 3, "disagree": 0}, "on_each_pair's_order": {"agree": 3, "disagree": 0}, "mean_difference": 0.0767, "mean_absolute_difference_as_percent_of_the_mean_size": 13.9, "mean_absolute_difference_in_changes_between_members_as_percent_of_their_mean_size": 11.4}}}, {"quantity": "change in the ideal work of separation, in eV for each guest, when the boundary is parted into two free faces, with the guest in its lowest form on or just under either face", "methods_and_checks": ["r²SCAN relaxations, from a learned potential's search, with the other methods as single points on those structures, scaled to their own lattices. They're at 0 K, with one guest in a small periodic cell. In our tests on 14 cases in metals, twice the area moved the lowest segregation energy by 0.04 eV on average (6% of the mean size, and at most 0.20 eV), and the change in the work of separation by 0.05 eV on average (5% of the mean size, and at most 0.39 eV). Harder searches on other potentials found a form over 0.05 eV lower, in the bulk or at the boundary, in none of 40 random cases, and on the faces in 1 of 40. This sort passed its lab check, of the sign of a guest's effect on cohesion in metals. Most of those measurements are loose, and the size of the change is unchecked."], "members": [{"member": "Σ11 (113)[1-10] symmetric tilt boundary", "r²SCAN": -0.77, "PBEsol": -0.78, "RPBE": -0.92}, {"member": "Σ5 (210)[001] symmetric tilt boundary", "r²SCAN": -0.65, "PBEsol": -0.8, "RPBE": -0.67}, {"member": "Σ5 (310)[001] symmetric tilt boundary", "r²SCAN": -0.65, "PBEsol": -0.83, "RPBE": -0.63}], "agreement": {"margin": 0.05, "all methods": {"on_each_member's_sign": {"agree": 3, "disagree": 0}, "on_each_pair's_order": {"agree": 0, "disagree": 0, "too_close_to_tell": 3}}, "PBEsol against r²SCAN": {"on_each_member's_sign": {"agree": 3, "disagree": 0}, "on_each_pair's_order": {"agree": 0, "disagree": 0, "too_close_to_tell": 3}, "mean_difference": -0.113, "mean_absolute_difference_as_percent_of_the_mean_size": 16.4, "mean_absolute_difference_in_changes_between_members_as_percent_of_their_mean_size": 141.7}, "RPBE against r²SCAN": {"on_each_member's_sign": {"agree": 3, "disagree": 0}, "on_each_pair's_order": {"agree": 2, "disagree": 0, "too_close_to_tell": 1}, "mean_difference": -0.05, "mean_absolute_difference_as_percent_of_the_mean_size": 9.2, "mean_absolute_difference_in_changes_between_members_as_percent_of_their_mean_size": 141.7}}}]}